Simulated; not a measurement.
{"series": "S replaced by F, on a monolayer of MoS₂", "what_changes": "the coverage", "about": "These values are gathered from the members' own records, and the series may have further members that aren't given here. A pair of members is compared in the methods that have both. The methods disagree on it if two put it in opposite orders, each by more than any stated margin, and it's otherwise too close to tell if one is within that margin. Signs are counted likewise. A percentage is null where the mean size is within the margin. Agreement between methods doesn't show that they're right.", "quantities": [{"quantity": "the mean energy of S(surface) + HF(g) + 1/2 H₂(g) → F(surface) + H₂S(g), in eV", "methods_and_checks": ["r²SCAN+rVV10, on the lowest structures that a search on learned potentials and DFT's relaxations found. A mean or a change counts from the starting surface. RPBE, rev-vdW-DF2 and HSE06 are single points on the r²SCAN+rVV10 structures and lattice, and of those only rev-vdW-DF2 has dispersion. The cell keeps the untreated lattice, so a modified layer can be strained. Energies have no zero-point, thermal or spin–orbit terms, and none is a barrier. These values haven't been checked against measurements."], "members": [{"member": "1.4 per nm², or 1/8 for each (1×1) cell of the unreconstructed face", "note": "The added atoms lie on the surface, and break none of its back bonds.", "r²SCAN+rVV10": 1.98, "RPBE": 1.95, "rev-vdW-DF2": 2.24, "HSE06": 2.13}, {"member": "2.9 per nm², or 1/4 for each (1×1) cell of the unreconstructed face", "note": "The added atoms lie on the surface, and break none of its back bonds.", "r²SCAN+rVV10": 1.97, "RPBE": 1.86, "rev-vdW-DF2": 2.13, "HSE06": 2.13}, {"member": "5.7 per nm², or 1/2 for each (1×1) cell of the unreconstructed face", "note": "Back bonds broken in the cell, besides those of the atoms that were exchanged: 8. Added atoms that lie beneath a neighbour: 0. New bonds among the surface's own atoms: 8 Mo–S. Its top atoms all lie about 1.7 Å to the side of the S atoms' starting places, and its shortest Mo–Mo distance is 2.70 Å, against 3.17 at first, so this is another phase of the sheet.", "r²SCAN+rVV10": 1.51, "RPBE": 1.51, "rev-vdW-DF2": 1.77, "HSE06": 1.67}, {"member": "8.6 per nm², or 3/4 for each (1×1) cell of the unreconstructed face", "note": "Back bonds broken in the cell, besides those of the atoms that were exchanged: 4. Added atoms that lie beneath a neighbour: 0. New bonds among the surface's own atoms: 4 Mo–S. Its top atoms all lie about 1.7 Å to the side of the S atoms' starting places, and its shortest Mo–Mo distance is 2.66 Å, against 3.17 at first, so this is another phase of the sheet.", "r²SCAN+rVV10": 1.34, "RPBE": 1.34, "rev-vdW-DF2": 1.59, "HSE06": 1.43}, {"member": "11.5 per nm², or 1 for each (1×1) cell of the unreconstructed face", "note": "The added atoms lie on the surface, and break none of its back bonds. Its top atoms all lie about 1.7 Å to the side of the S atoms' starting places, and its shortest Mo–Mo distance is 2.70 Å, against 3.17 at first, so this is another phase of the sheet.", "r²SCAN+rVV10": 1.41, "RPBE": 1.36, "rev-vdW-DF2": 1.58, "HSE06": 1.47}], "agreement": {"margin": 0.03, "all methods": {"on_each_member's_sign": {"agree": 5, "disagree": 0}, "on_each_pair's_order": {"agree": 8, "disagree": 0, "too_close_to_tell": 2}}, "RPBE against r²SCAN+rVV10": {"on_each_member's_sign": {"agree": 5, "disagree": 0}, "on_each_pair's_order": {"agree": 8, "disagree": 0, "too_close_to_tell": 2}, "mean_difference": -0.038, "mean_absolute_difference_as_percent_of_the_mean_size": 2.3, "mean_absolute_difference_in_changes_between_members_as_percent_of_their_mean_size": 14.7}, "rev-vdW-DF2 against r²SCAN+rVV10": {"on_each_member's_sign": {"agree": 5, "disagree": 0}, "on_each_pair's_order": {"agree": 8, "disagree": 0, "too_close_to_tell": 2}, "mean_difference": 0.22, "mean_absolute_difference_as_percent_of_the_mean_size": 13.4, "mean_absolute_difference_in_changes_between_members_as_percent_of_their_mean_size": 15.8}, "HSE06 against r²SCAN+rVV10": {"on_each_member's_sign": {"agree": 5, "disagree": 0}, "on_each_pair's_order": {"agree": 9, "disagree": 0, "too_close_to_tell": 1}, "mean_difference": 0.124, "mean_absolute_difference_as_percent_of_the_mean_size": 7.6, "mean_absolute_difference_in_changes_between_members_as_percent_of_their_mean_size": 14.7}}}, {"quantity": "the rise of the vacuum level over the slab's inside, in eV", "methods_and_checks": [{"for": ["1.4 per nm², or 1/8 for each (1×1) cell of the unreconstructed face", "2.9 per nm², or 1/4 for each (1×1) cell of the unreconstructed face", "11.5 per nm², or 1 for each (1×1) cell of the unreconstructed face"], "about": "r²SCAN+rVV10, on the lowest structures that a search on learned potentials and DFT's relaxations found. A mean or a change counts from the starting surface. RPBE, rev-vdW-DF2 and HSE06 are single points on the r²SCAN+rVV10 structures and lattice, and of those only rev-vdW-DF2 has dispersion. The cell keeps the untreated lattice, so a modified layer can be strained. Energies have no zero-point, thermal or spin–orbit terms, and none is a barrier. These values haven't been checked against measurements."}, {"for": ["5.7 per nm², or 1/2 for each (1×1) cell of the unreconstructed face", "8.6 per nm², or 3/4 for each (1×1) cell of the unreconstructed face"], "about": "r²SCAN+rVV10, on the lowest structures that a search on learned potentials and DFT's relaxations found. A mean or a change counts from the starting surface. RPBE, rev-vdW-DF2 and HSE06 are single points on the r²SCAN+rVV10 structures and lattice, and of those only rev-vdW-DF2 has dispersion. The cell keeps the untreated lattice, so a modified layer can be strained. Energies have no zero-point, thermal or spin–orbit terms, and none is a barrier. These values haven't been checked against measurements. A rebuilt layer's shift of levels depends on the structure that its search ended in, which all the methods share. In 76 such layers a second search moved it by a mean 22% (0.24 eV) in r²SCAN+rVV10, and by up to 2 eV, with a change of sign. It moved 78 plain overlayers' shifts by a mean 4%, and seven of those by 0.05 to 0.5 eV."}], "members": [{"member": "1.4 per nm², or 1/8 for each (1×1) cell of the unreconstructed face", "r²SCAN+rVV10": 0.04, "RPBE": 0.04, "rev-vdW-DF2": 0.04, "HSE06": 0.04}, {"member": "2.9 per nm², or 1/4 for each (1×1) cell of the unreconstructed face", "r²SCAN+rVV10": 0.12, "RPBE": 0.12, "rev-vdW-DF2": 0.12, "HSE06": 0.13}, {"member": "5.7 per nm², or 1/2 for each (1×1) cell of the unreconstructed face", "note": "Its top atoms all lie about 1.7 Å to the side of the S atoms' starting places, and its shortest Mo–Mo distance is 2.70 Å, against 3.17 at first, so this is another phase of the sheet.", "r²SCAN+rVV10": -0.22, "RPBE": -0.19, "rev-vdW-DF2": -0.2, "HSE06": -0.24}, {"member": "8.6 per nm², or 3/4 for each (1×1) cell of the unreconstructed face", "note": "Its top atoms all lie about 1.7 Å to the side of the S atoms' starting places, and its shortest Mo–Mo distance is 2.66 Å, against 3.17 at first, so this is another phase of the sheet.", "r²SCAN+rVV10": -0.29, "RPBE": -0.25, "rev-vdW-DF2": -0.24, "HSE06": -0.28}, {"member": "11.5 per nm², or 1 for each (1×1) cell of the unreconstructed face", "note": "Its top atoms all lie about 1.7 Å to the side of the S atoms' starting places, and its shortest Mo–Mo distance is 2.70 Å, against 3.17 at first, so this is another phase of the sheet.", "r²SCAN+rVV10": -0.52, "RPBE": -0.49, "rev-vdW-DF2": -0.42, "HSE06": -0.5}], "agreement": {"margin": 0.03, "all methods": {"on_each_member's_sign": {"agree": 5, "disagree": 0}, "on_each_pair's_order": {"agree": 10, "disagree": 0}}, "RPBE against r²SCAN+rVV10": {"on_each_member's_sign": {"agree": 5, "disagree": 0}, "on_each_pair's_order": {"agree": 10, "disagree": 0}, "mean_difference": 0.02, "mean_absolute_difference_as_percent_of_the_mean_size": 8.4, "mean_absolute_difference_in_changes_between_members_as_percent_of_their_mean_size": 6.8}, "rev-vdW-DF2 against r²SCAN+rVV10": {"on_each_member's_sign": {"agree": 5, "disagree": 0}, "on_each_pair's_order": {"agree": 10, "disagree": 0}, "mean_difference": 0.034, "mean_absolute_difference_as_percent_of_the_mean_size": 14.3, "mean_absolute_difference_in_changes_between_members_as_percent_of_their_mean_size": 15.5}, "HSE06 against r²SCAN+rVV10": {"on_each_member's_sign": {"agree": 5, "disagree": 0}, "on_each_pair's_order": {"agree": 10, "disagree": 0}, "mean_difference": 0.004, "mean_absolute_difference_as_percent_of_the_mean_size": 5.0, "mean_absolute_difference_in_changes_between_members_as_percent_of_their_mean_size": 5.6}}}, {"quantity": "the energy to take off MoF₆(g), in eV"}, {"quantity": "the energy to take off SF₄(g), in eV", "methods_and_checks": ["r²SCAN+rVV10. Each value is one local removal from the lowest structure that a search found, with ligands from within 5 Å. What stays behind was only relaxed, so a value is an upper bound, and can jump by several eV between members with the atom that was within reach and how well its hole heals. All the methods share those structures, so their agreement doesn't make such a jump a trend in etching. None has been checked against a measurement. RPBE, rev-vdW-DF2 and HSE06 are single points on the r²SCAN+rVV10 structures and lattice, and of those only rev-vdW-DF2 has dispersion. The cell keeps the untreated lattice, so a modified layer can be strained. Energies have no zero-point, thermal or spin–orbit terms, and none is a barrier."], "members": [{"member": "5.7 per nm², or 1/2 for each (1×1) cell of the unreconstructed face", "note": "Bonds cut: 12 Mo–F and 3 Mo–S. It had none of its 4 ligands, and took 4 from other atoms. Its own record lists a doubt.", "r²SCAN+rVV10": 13.59, "RPBE": 10.24, "rev-vdW-DF2": 12.35, "HSE06": 12.12}, {"member": "8.6 per nm², or 3/4 for each (1×1) cell of the unreconstructed face", "note": "Bonds cut: 3 Mo–S and 12 Mo–F. It had none of its 4 ligands, and took 4 from other atoms. With the rest in its lowest known form it would be 15.28 eV in r²SCAN+rVV10, by a run with a doubt. Its own record lists a doubt.", "r²SCAN+rVV10": 15.62, "RPBE": 12.24, "rev-vdW-DF2": 13.96, "HSE06": 14.73}], "agreement": {"margin": 0.03, "all methods": {"on_each_member's_sign": {"agree": 2, "disagree": 0}, "on_each_pair's_order": {"agree": 1, "disagree": 0}}, "RPBE against r²SCAN+rVV10": {"on_each_member's_sign": {"agree": 2, "disagree": 0}, "on_each_pair's_order": {"agree": 1, "disagree": 0}, "mean_difference": -3.36, "mean_absolute_difference_as_percent_of_the_mean_size": 23.0, "mean_absolute_difference_in_changes_between_members_as_percent_of_their_mean_size": 1.5}, "rev-vdW-DF2 against r²SCAN+rVV10": {"on_each_member's_sign": {"agree": 2, "disagree": 0}, "on_each_pair's_order": {"agree": 1, "disagree": 0}, "mean_difference": -1.45, "mean_absolute_difference_as_percent_of_the_mean_size": 9.9, "mean_absolute_difference_in_changes_between_members_as_percent_of_their_mean_size": 20.7}, "HSE06 against r²SCAN+rVV10": {"on_each_member's_sign": {"agree": 2, "disagree": 0}, "on_each_pair's_order": {"agree": 1, "disagree": 0}, "mean_difference": -1.18, "mean_absolute_difference_as_percent_of_the_mean_size": 8.1, "mean_absolute_difference_in_changes_between_members_as_percent_of_their_mean_size": 28.6}}}]}